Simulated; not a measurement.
{"material": "Fm-3m TbAs(100) on P-4m2 HgCdTe₂(001) [zincblende (100)]", "family": "metals on semiconductors and insulators", "design": {"substrate": "HgCdTe2", "film": "TbAs", "fit": 1}, "method": "One abrupt interface between two stoichiometric slabs in vacuum, at 0 K, with the film strained to the substrate. Indices are on the axes of each space group's standard setting. Each crystal was relaxed beforehand in r²SCAN+rVV10 in VASP. The learned potential PET-MAD ranked its faces and endings, and with D3 chose the arrangement, and but for magnetic metals and some other magnets set the film's thinning and inner displacements and each slab's far face, which DFT holds as they are. r²SCAN+rVV10 in our DFT code (PAW, 480 eV, dipole correction) relaxed up to 6 Å on each side of the interface, and the same atoms of each slab alone, for up to three pairs of endings. The values are those of the pair with the highest work of separation less the cost of its two cuts, which is the potential's less what the bare slabs gain in DFT. Band edges are those of the unstrained bulk crystals in HSE06, plus any spin–orbit shift from r²SCAN in VASP, lined up by the atoms' potentials in each slab's middle, and followed to the interface along any field there.", "check_against_measurements": {"summary": "The barriers were compared with published measurements on 249 pairs, whatever face was measured and with a pair's two barriers related by its measured gap, and were 0.45 eV off for electrons and 0.53 for holes (root mean square), with the largest misses on wide gaps. Their differences between two substrates under one metal beat predicting none, though for electrons only narrowly without the gaps of over 5 eV, but those between two metals on one substrate didn't: they were 0.44 eV off against 0.38, though 70% of those measured at 0.2 eV or more had the right sign. The works were compared with those of 62 pairs, mostly from liquid drops on ceramics or glass and then raised by 28% (the median by which the solid metals' calculated surface energies exceed their liquids' measured surface tensions), and were 0.76 J/m² too high on average, most of all on nitrides, SiC and diamond, and their differences were worse than predicting none (1.04 against 0.54 J/m²). The dipole is unchecked. Where two metals' barriers were calculated to differ by 0.65 eV or more, the measured difference was typically a third of that, so a ranking of metals is the calculation's, and may not hold in real contacts. The 25 electron barriers that were calculated at 0.6 eV or less, with 1.5 eV or more for holes, were 0.5 eV too low on average. About a fifth of the library was added after this comparison: most of its magnets, ordered alloys and semimetals, every crystal of over 24 atoms, and those with Pr, Nd or a noble gas. Eleven electron barriers with those metals, seven of them Cr's, were then 0.77 eV off, or 0.43 without Cr on BN, which was 2.2 eV too low. Three more were stopped unfinished.", "properties": {"electron barrier": {"bar": "missed, with an error in a change of substrate of 0.63 eV, against a bar of 0.40 and 1.31 for predicting no change", "least_change_taken_as_resolved": "0.65 eV"}, "hole barrier": {"bar": "missed, with an error in a change of substrate of 0.80 eV, against a bar of 0.40 and 1.71 for predicting no change", "least_change_taken_as_resolved": "0.8 eV"}}, "failed": {"a barrier's change between two metals on one substrate": "an error of 0.44 eV, against a bar of 0.40 and 0.38 for predicting no change", "work of separation": "an error in a change of 1.04 J/m², against a bar of 0.45 and 0.54 for predicting no change"}}, "warnings": ["Spin–orbit coupling may close or invert HgCdTe₂'s gap, which these edges don't allow for, so they may be out by a few tenths of an eV.", "Under this face, HgCdTe₂'s ordered cell has planes with unlike shares of Hg and Cd, where a random alloy's are alike. So its bare levels and the values belong to this ordering and ending, and needn't be the alloy's.", "The 4f electrons of Tb are held in the core, as for a trivalent atom, by pslibrary's PAW files with an added f projector that was set by agreement with VASP.", "HgCdTe₂ is a small ordered cell, which stands for a crystal whose mixed atoms are usually disordered. Its gap and band edges may differ from a random one's by a few tenths of an eV.", "Nothing tests how far the two crystals would react in time, or whether this interface could be grown. Other faces, endings or oxygen contents can give very different values."], "caution": "Some of these results are doubtful; see the notes after them.", "substrate": {"formula": "HgCdTe2", "space_group": "P-4m2", "lattice_lengths_A": [4.609, 4.609, 6.555], "face": "(001)", "cells_in_the_ending": 2, "outer_planes_before_relaxing": "Hg, Te₂ at 1.6 Å", "on_the_relaxed_bare_face": "each element's outermost atom lies at a depth of 0.0 Å for Hg, 0.1 Å for Te and 1.8 Å for Cd", "hse06_gap_eV": 0.43, "r2scan_rvv10_gap_without_spin_orbit_coupling_eV": 0.29, "spin_orbit_coupling_included": true, "bare_ionisation_energy_eV": 5.03, "bare_electron_affinity_eV": 4.6}, "film": {"formula": "TbAs", "space_group": "Fm-3m", "lattice_lengths_A": [5.824, 5.824, 5.824], "face": "(100)", "cells_in_the_ending": 1, "outer_planes_before_relaxing": "TbAs, TbAs at 2.9 Å", "on_the_relaxed_bare_face": "each element's outermost atom lies at a depth of 0.0 Å for As and 0.1 Å for Tb", "note": "The lattice lengths are the unstrained crystal's, and the bare levels the strained film's.", "bare_work_function_eV": 4.0}, "fit": "5 cells of TbAs(100) on 4 of HgCdTe₂(001), with [031] along [010], in 85.0 Å² and 104 atoms; the film is strained by +0.1% and +0.1% in the plane and +0.2% along its normal", "values": {"electron_barrier_eV": -0.11, "hole_barrier_eV": 0.55, "work_of_separation_J_per_m2": 0.49, "shortest_distance_across_A": 2.72, "interface_dipole_eV": -0.49}, "standard_errors": {"electron_barrier_eV": 0.2, "hole_barrier_eV": 0.2, "interface_dipole_eV": 0.2}, "definitions": {"electron_barrier_eV": "The substrate's conduction edge less the Fermi level.", "hole_barrier_eV": "The Fermi level less the substrate's valence edge.", "work_of_separation_J_per_m2": "The energy to part the interface into two relaxed slabs, with the film still strained.", "shortest_distance_across_A": "The shortest distance between an atom of the substrate and one of the film.", "interface_dipole_eV": "How far joining raises the film's levels against the substrate's, from where a common vacuum level puts them.", "standard_errors": "Rough allowances for tied endings, a field in a slab, charge in r²SCAN's bands or a semimetal's gap on the k-mesh. They aren't statistical, and leave out the method's own error."}, "search": ["the learned potential PET-MAD, with D3's dispersion, relaxed 32 placings, and has a work of separation of 0.46 J/m² for this one", "HgCdTe₂(001) is made neutral by a partly filled outer plane, and ends, before relaxing and in 2 cells of its face, in Hg, Te₂ at 1.6 Å", "TbAs ends, before relaxing and in one cell of its face, in TbAs, TbAs at 2.9 Å", "HgCdTe₂'s indices are on its ordered cell's axes, and its (001) is the (100) face of its parent zincblende", "the potential has no spin, and was given Y in place of Tb"], "other_endings": [], "bonding": "shortest distance across 2.72 Å (As–Hg, the film's atom first); contacts within 1.17 times their covalent radii and 0.7 Å of both atoms' shortest: As–Hg 2.4 per nm² at 2.72–2.84 Å, Tb–Hg 1.2 per nm² at 3.18 Å, Tb–Te 4.7 per nm² at 3.35–3.60 Å", "structure": {"cell_A": [[0.0, 9.218, 0.0], [-9.218, 0.0, 0.0], [0.0, 0.0, 50.4]], "symbols": "Hg Te Te Cd Cd Te Te Hg Hg Te Te Cd Cd Te Te Hg Hg Te Te Cd Cd Te Te Hg Hg Te Te Cd Cd Te Te Hg Hg Te Te Cd Cd Te Te Hg Hg Te Te Cd Cd Te Te Hg Hg Te Te Cd Cd Te Te Hg Hg Te Te Cd Cd Te Te Hg Tb As Tb As Tb As Tb As Tb As Tb As Tb As Tb As Tb As Tb As Tb As Tb As Tb As Tb As Tb As Tb As Tb As Tb As Tb As Tb As", "substrate_atoms": 64, "positions_from_the_learned_potential_A": [[-9.22, 0.0, 7.64], [-9.22, 6.58, 7.74], [-0.0, 2.63, 7.76], [-6.91, 2.3, 9.45], [-6.92, 6.9, 9.45], [-6.9, 4.6, 11.08], [-2.32, 4.6, 11.08], [0.0, 0.0, 12.73], [0.0, 4.61, 12.73], [-0.0, 6.91, 14.37], [0.0, 2.3, 14.37], [-6.91, 2.3, 16.0], [-6.91, 6.91, 16.0], [-6.91, 4.61, 17.64], [-2.3, 4.61, 17.64], [0.0, 0.0, 19.28], [0.0, 4.61, 19.28], [-0.0, 6.91, 20.93], [0.0, 2.3, 20.93], [-6.91, 2.3, 22.56], [-6.91, 6.91, 22.56], [-6.91, 4.61, 24.19], [-2.3, 4.61, 24.19], [0.0, 0.0, 25.84], [0.0, 4.61, 25.84], [-9.17, 6.9, 27.48], [-0.08, 2.32, 27.55], [-6.98, 2.07, 29.12], [-6.8, 6.73, 29.03], [-6.14, 4.35, 30.67], [-2.18, 4.98, 30.84], [-8.74, 4.81, 31.37], [-4.61, 4.61, 7.64], [-4.61, 1.98, 7.74], [-4.61, 7.24, 7.76], [-2.3, 6.91, 9.45], [-2.31, 2.3, 9.45], [-2.29, 9.21, 11.08], [-6.93, 9.21, 11.08], [-4.61, 4.61, 12.73], [-4.61, 0.0, 12.73], [-4.61, 2.3, 14.37], [-4.61, 6.91, 14.37], [-2.3, 6.91, 16.0], [-2.3, 2.3, 16.0], [-2.3, 0.0, 17.64], [-6.91, 0.0, 17.64], [-4.61, 4.61, 19.28], [-4.61, 0.0, 19.28], [-4.61, 2.3, 20.93], [-4.61, 6.91, 20.93], [-2.3, 6.91, 22.56], [-2.3, 2.3, 22.56], [-2.3, 0.0, 24.19], [-6.91, 0.0, 24.19], [-4.61, 4.61, 25.84], [-4.61, 0.0, 25.84], [-4.65, 2.29, 27.5], [-4.5, 6.93, 27.48], [-2.23, 7.23, 29.13], [-2.39, 2.57, 29.19], [-2.51, 0.29, 30.89], [-7.71, 8.84, 30.71], [-5.17, 0.18, 31.47], [-6.18, 1.27, 42.62], [-8.94, 2.19, 42.76], [-8.94, 2.19, 39.83], [-6.18, 1.27, 39.8], [-6.14, 1.27, 36.9], [-5.27, 4.05, 36.88], [-8.97, 2.15, 34.14], [-6.12, 1.33, 33.99], [-2.49, 3.11, 42.62], [-5.25, 4.04, 42.76], [-5.25, 4.03, 39.83], [-2.49, 3.11, 39.8], [-2.5, 3.12, 36.92], [-1.58, 5.87, 36.92], [-5.23, 4.08, 33.93], [-2.48, 3.08, 34.07], [-4.33, 6.8, 42.62], [-7.1, 7.72, 42.76], [-7.1, 7.72, 39.83], [-4.33, 6.8, 39.8], [-4.34, 6.8, 36.88], [-3.4, 0.34, 36.95], [-7.12, 7.78, 33.99], [-4.36, 6.85, 33.96], [-0.65, 8.64, 42.62], [-3.41, 0.35, 42.76], [-3.41, 0.35, 39.83], [-0.65, 8.64, 39.8], [-0.64, 8.62, 36.93], [-8.93, 2.19, 36.94], [-3.31, 0.35, 34.07], [-0.62, 8.6, 34.1], [-8.02, 4.96, 42.62], [-1.57, 5.88, 42.76], [-1.57, 5.88, 39.83], [-8.02, 4.96, 39.8], [-8.03, 4.97, 36.92], [-7.09, 7.73, 36.9], [-1.63, 5.86, 34.0], [-8.07, 4.97, 34.06]], "relaxed_positions_A": [[-9.22, 0.0, 7.64], [-9.22, 6.58, 7.74], [-0.0, 2.63, 7.76], [-6.91, 2.3, 9.45], [-6.92, 6.9, 9.45], [-6.9, 4.6, 11.08], [-2.32, 4.6, 11.08], [0.0, 0.0, 12.73], [0.0, 4.61, 12.73], [0.0, 6.91, 14.37], [0.0, 2.3, 14.37], [-6.91, 2.3, 16.0], [-6.91, 6.91, 16.0], [-6.91, 4.61, 17.64], [-2.3, 4.61, 17.64], [0.0, 0.0, 19.28], [0.0, 4.61, 19.28], [0.0, 6.91, 20.93], [0.0, 2.3, 20.93], [-6.91, 2.3, 22.56], [-6.91, 6.91, 22.56], [-6.91, 4.61, 24.19], [-2.3, 4.61, 24.19], [0.0, 0.0, 25.84], [0.0, 4.61, 25.84], [-9.22, 6.9, 27.46], [-0.06, 2.32, 27.52], [-6.95, 2.08, 29.1], [-6.85, 6.74, 29.04], [-6.19, 4.38, 30.63], [-2.22, 4.93, 30.82], [-8.78, 4.8, 31.45], [-4.61, 4.61, 7.64], [-4.61, 1.98, 7.74], [-4.61, 7.24, 7.76], [-2.3, 6.91, 9.45], [-2.31, 2.3, 9.45], [-2.29, 9.21, 11.08], [-6.93, 9.21, 11.08], [-4.61, 4.61, 12.73], [-4.61, 0.0, 12.73], [-4.61, 2.3, 14.37], [-4.61, 6.91, 14.37], [-2.3, 6.91, 16.0], [-2.3, 2.3, 16.0], [-2.3, 0.0, 17.64], [-6.91, 0.0, 17.64], [-4.61, 4.61, 19.28], [-4.61, 0.0, 19.28], [-4.61, 2.3, 20.93], [-4.61, 6.91, 20.93], [-2.3, 6.91, 22.56], [-2.3, 2.3, 22.56], [-2.3, 0.0, 24.19], [-6.91, 0.0, 24.19], [-4.61, 4.61, 25.84], [-4.61, 0.0, 25.84], [-4.62, 2.29, 27.47], [-4.55, 6.93, 27.46], [-2.28, 7.19, 29.13], [-2.36, 2.55, 29.18], [-2.51, 0.25, 30.86], [-7.69, 8.92, 30.67], [-5.16, 0.21, 31.54], [-6.16, 1.28, 42.64], [-8.93, 2.2, 42.78], [-8.93, 2.2, 39.85], [-6.16, 1.27, 39.82], [-6.13, 1.28, 36.92], [-5.25, 4.05, 36.89], [-8.96, 2.16, 34.15], [-6.11, 1.33, 33.98], [-2.48, 3.12, 42.64], [-5.24, 4.04, 42.78], [-5.24, 4.04, 39.85], [-2.48, 3.12, 39.82], [-2.49, 3.13, 36.92], [-1.57, 5.88, 36.94], [-5.21, 4.08, 33.94], [-2.46, 3.09, 34.05], [-4.32, 6.81, 42.64], [-7.08, 7.73, 42.78], [-7.08, 7.73, 39.85], [-4.32, 6.81, 39.82], [-4.33, 6.81, 36.89], [-3.39, 0.35, 36.97], [-7.1, 7.78, 34.03], [-4.35, 6.85, 33.94], [-0.63, 8.65, 42.64], [-3.4, 0.35, 42.78], [-3.4, 0.35, 39.85], [-0.63, 8.65, 39.82], [-0.63, 8.63, 36.94], [-8.91, 2.2, 36.95], [-3.29, 0.36, 34.11], [-0.6, 8.62, 34.08], [-8.01, 4.96, 42.64], [-1.55, 5.88, 42.78], [-1.55, 5.88, 39.85], [-8.01, 4.96, 39.82], [-8.01, 4.97, 36.94], [-7.08, 7.73, 36.92], [-1.6, 5.87, 34.04], [-8.05, 4.98, 34.06]], "largest_force_eV_per_A": 0.045}, "notes_on_the_results": {"known_limit": "Against measurements of liquid metals on crystals with a gap, this method's works of separation did worse than predicting no change. They are those of ideal, clean faces, and can be many times the measured ones, above all on diamond, SiC and nitrides. Where our DFT code holds a lanthanide's 4f shell in the core, it uses pslibrary's PAW files with an added f projector. That projector was set by agreement with VASP, so a repeat in VASP isn't wholly independent. ", "warnings": ["HgCdTe₂'s bare levels, and so the dipole, are those of its partly filled plane, and may be far from a real surface's. So may the line-up, where the crystals hardly bond.", "The Fermi level has reached r²SCAN's own conduction band, whose carriers hold it back, so the barriers are less sure. The edges are read just behind the relaxed atoms.", "A negative barrier's size isn't reliable, since the edges were corrected after the charge had settled, and the k-mesh misses the band's extremum. It means that there is little or no barrier, and that the other is about the gap.", "TbAs has few states at its Fermi level, which its faces, strain or doping can therefore move, and it's calculated without spin–orbit coupling.", "Alone, the slab of HgCdTe₂ has rearranged, moving an atom of Hg by 1.5 Å. Its bare levels are that slab's, and the work is measured against it."]}, "run_times": ["structure search with the learned potential PET-MAD and D3 (104 atoms): 171 s on 16 vCPUs (AMD EPYC).", "r²SCAN+rVV10 potentials and edges of a bulk crystal in our DFT code (4 atoms): 4 s on 16 vCPUs (AMD EPYC).", "HSE06 band edges of a bulk crystal in our DFT code (4 atoms): 8 s on 16 vCPUs (AMD EPYC).", "r²SCAN+rVV10 relaxation of a slab in our DFT code, 3 runs (40 to 104 atoms): 21 to 447 s each on 16 vCPUs (Intel Xeon).", "r²SCAN+rVV10 single point of a slab in our DFT code (104 atoms): 537 s on 60 vCPUs (Intel Xeon).", "r²SCAN+rVV10 single point of a slab in our DFT code, 2 runs (40 to 64 atoms): 44 to 350 s each on 16 vCPUs (Intel Xeon)."]}